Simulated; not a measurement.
{"formula": "Y5Al2As", "space_group": "I4/mcm", "property": "plasma frequency and Fermi velocity", "method": {"name": "r²SCAN", "program": "The DFT code and BoltzTraP2 26.3.1", "known_error": "In our tests on 28 metals, its plasma frequencies missed the measured ones by 13% in the median and were mostly too high, most of all in the magnets Fe and FeSn, at 1.7 and 2.6 times the measured."}, "notes": ["BoltzTraP2 interpolated the bands from 59 irreducible k-points. The sums over the Fermi surface are at 300 K, without spin–orbit coupling. The plasma frequency is Drude's, unscreened. All electrons are taken to have one mean free path λ, which isn't calculated. Correlations that make electrons heavier are left out."], "structure": {"cell": {"a": 8.092, "c": 12.505}, "sites": [["Y", "4c", 0, 0, 0], ["Y", "16l", 0.1621, 0.6621, 0.149], ["Al", "8h", 0.3678, 0.8678, 0], ["As", "4a", 0, 0, 0.25]], "relaxed_in": "r²SCAN", "starting_structure": "a guess, made by putting other elements into a known structure and scaling its cell"}, "values": {"plasma_frequency_eV": 1.73, "rms_fermi_velocity_1e5_m_per_s": 1.95, "resistivity_times_mean_free_path_1e-16_ohm_m2": 35.6, "lowest_plasma_frequency_eV": 1.65, "highest_plasma_frequency_eV": 1.87, "resistivity_times_mean_free_path_along_best_axis_1e-16_ohm_m2": 30.3, "resistivity_times_mean_free_path_along_worst_axis_1e-16_ohm_m2": 39.0}, "ground_state": {"method": "r²SCAN", "program": "dft", "energy_above_hull_meV_per_atom": 90, "magnetic_order": "none"}, "notes_on_the_results": {"notes": ["The plasma frequency is 1.65 eV in the ab plane and 1.87 along c, with a root mean square of 1.73. On their own k-mesh, these sums have 0.77 states per eV and atom at the Fermi level.", "The resistivity times λ is 39.0 × 10⁻¹⁶ Ω m² in the ab plane and 30.3 along c, with a harmonic mean of 35.6."]}, "run_times": {"this_property": ["r²SCAN single point with band energies, 3 runs (16 atoms, 5×5×5 k-mesh): from 9 s (bands at 27 k-points) to 27 s (bands at 320 k-points) on 16 vCPUs, summing to 47 s.", "BoltzTraP2, band interpolation and Boltzmann transport, 2 runs (16 atoms): 3 s (8 bands, 27 irreducible k-points) and 3 s (9 bands, 59 irreducible k-points) on 4 vCPUs (AMD EPYC).", "Together these used 13 vCPU-minutes."]}}